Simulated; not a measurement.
{"property": "local vibrational modes of a defect", "host": "quartz-type GeO₂", "formula": "GeO2", "defect": "P on a site of Ge paired with a vacancy of O", "symbol": "P_Ge–v_O", "charge": "-1", "space_group_of_the_host": "P3_121", "series": ["Local modes of P on a site of Ge paired with another defect, in quartz-type GeO₂", "Local modes of P_Ge–v_O in quartz-type GeO₂, by charge", "Local modes of P_Ge–v_O(-1) across hosts"], "method": "Every value is calculated by DFT, and not measured, in the plane-wave PAW program VASP 6.6.1, and is in the meta-GGA r²SCAN unless it's under another method's name. The cell has 72 sites, on the lattice of r²SCAN in our DFT code, with one mean-value k-point, a cutoff of 500 eV and the PAW files Ge_d, O_GW_new and P_GW. Its charge has a uniform background, and its forces no correction for that. Each run began with a rough one in PBEsol, from neutral atoms, whose mismatch in charge can set off a BRMIX warning there. The form and spin that it starts from were the lowest at this charge in HSE06, in a search of many sites, shapes and spins in our DFT code, on an earlier build, in which this charge is stable for some Fermi levels. That leaves out states whose carrier spreads into the host's bands. Such a search misses a lower form in about 4% of cases. r²SCAN relaxed that start, and moved the light atom (P#1) by ±0.02 Å along three axes. The other force constants began as the perfect supercell's in r²SCAN, with guessed springs for new bonds. Those that a local mode needs were then calculated, by further moves along it, until at least 95% of it lay along calculated moves. That analysis is by our own code. To compare methods, the screened hybrid HSE06 and the GGAs PBEsol and RPBE were each set to relax the defect in that cell, and to move it there along the highest of those modes, up to three (only the highest of a degenerate set), allowing for a small change in their shape. All keep that one lattice. Each method's own would change its values. There is no dispersion term, spin–orbit coupling, temperature or zero-point expansion of the lattice.", "lab_check": "For modes of heavier atoms, r²SCAN passed a check against 45 measured lines in semiconductors, with none in an oxide. It found no mode for one. Its harmonic values of the rest were 2.0% off on average and 9% at worst, and its changes between defects in one host were 8% off, with the right sign in 269 of the 270 that were over 3%. HSE06 was about 2% off, and PBEsol and RPBE 3 to 4% too low. Over both H and heavier atoms, 45 isotope shifts were 4.6% off. Most of the measured lines were read in abstracts, reviews and tables, and no mode in a gap of the host's bands was among them.", "known_error": "In 95 defects in oxides, nitrides and other crystals with wide gaps, a cell of about twice this size changed local modes by 0.5% on average and 2.6% at most, but for one that relaxed otherwise. A 2×2×2 k-mesh changed those of about 120 defects by 0.2% on average and 3% at most. Harder PAW files at 950 eV changed 115 defects' modes by 0.5% on average and 7% at most. Moving every atom changed three defects' by at most 0.2%. A mode near a band's edge can count as local in one cell and not in another, and one can be missed if it's weakly localised, above all in a gap, or if it lies mostly on a displaced neighbour. Under 1,000 cm⁻¹ HSE06's values, which come from its forces, are now and then rough. ", "definitions": "A local mode here lies outside the perfect crystal's phonon bands (over 1% above their top, or in a gap and 2.5% clear of them), and has at least 30% of its kinetic energy on the light atoms and their neighbours. The defect's other atoms may have modes of their own, which are given apart, and only where they were calculated and lie over 2% above the bands. The point group is that of the atoms within about 3 Å of the defect, to 0.05 Å. Modes that it makes degenerate are given as one, at their mean, since the cell's shape and its k-points can split them, and can lower the point group too. Wavenumbers are harmonic unless they're called anharmonic, and are for each element's commonest isotope. Whether a mode shows in infrared absorption or Raman scattering isn't calculated. A light atom's force constants and own wavenumbers are with every other atom held, along its three principal axes, and aren't lines of a spectrum. Its quartiles are those of the wavenumbers among which its kinetic energy along that axis is shared once all atoms move. Inside the host's bands these are rough, since they rest mostly on the perfect crystal's force constants, and are no sharp lines. A small v is a vacancy.", "notes": ["The perfect host's force constants were calculated with the PAW file Ge_d_GW in place of Ge_d."], "structure_in_r²SCAN": {"shape": "One O lies between the sites, with 1 P at 1.48 Å, 5 O at 2.45 to 3.08 Å and 3 Ge at 2.76 to 2.94 Å. One P lies 0.44 Å from a 4-fold site of Ge, with 4 O at 1.48 to 1.59 Å. A 2-fold site of O is empty, 1.20 Å from the O and 2.08 Å from the P. A 2-fold site of O is empty, 2.16 Å from the O and 3.34 Å from the P. The two empty sites are 3.02 Å apart. Those two atoms are 1.48 Å apart. Of the host's other atoms, these have drawn together: Ge–Ge from 3.16 to 2.47 Å.", "point_group": "C1", "atoms_Å": {"P#1": "0.000 0.000 0.000", "O#2": "1.446 0.204 0.235", "O#3": "-0.818 1.293 0.276", "O#4": "-0.439 -1.190 0.949", "O#5": "-0.491 -0.437 -1.444", "Ge#6": "-1.617 2.035 1.679", "Ge#7": "0.959 -2.216 1.468"}, "largest_force_left_eV/Å": 0.006}, "electrons_in_r²SCAN": {"net_spin_μB": 0, "least_gap_within_one_spin_at_the_k_point_eV": 1.5, "energies_of_other_net_spins_above_it_unrelaxed_eV": {"2 μB": 1.97}}, "top_of_the_host's_phonon_bands_in_r²SCAN": "985 cm⁻¹, from the force constants of a perfect cell of 126 sites. Those lack the long-range field of the longest longitudinal optical waves, which may lie higher, or in a gap. Without that field a gap among the optical bands can also close, and a mode in it then isn't listed.", "local_modes": [{"r²SCAN_wavenumber_cm⁻¹": 1220, "degeneracy": 1, "lies": "24% above the host's phonon bands", "motion": "It mainly stretches O#2–P#1.", "shares_of_its_kinetic_energy": {"O#2": 0.56, "P#1": 0.41}, "moves_for_a_longest_of_1": {"P#1": "-0.61 -0.03 -0.11", "O#2": "0.98 0.16 0.13", "O#3": "0.10 -0.12 -0.04", "O#5": "0.07 0.03 0.10"}, "changes_of_bonds_with_those_moves": {"P#1–O#2": 1.61, "P#1–O#3": -0.43, "P#1–O#4": -0.15, "P#1–O#5": -0.42}, "direction_of_P#1's_move": "80° from the c axis", "isotopes_in_r²SCAN": [{"change": "¹⁸O in place of ¹⁶O at O#2", "wavenumber_cm⁻¹": 1183, "shift_cm⁻¹": -37.1}], "by_method_cm⁻¹": {"r²SCAN": 1220, "HSE06": 1247, "PBEsol": 1181, "RPBE": 1167}, "methods'_range_as_%_of_their_mean": 6.6}, {"r²SCAN_wavenumber_cm⁻¹": 1058, "degeneracy": 1, "lies": "7% above the host's phonon bands", "motion": "It mainly stretches O#3–P#1.", "shares_of_its_kinetic_energy": {"O#3": 0.65, "P#1": 0.19, "O#2": 0.04}, "moves_for_a_longest_of_1": {"P#1": "0.08 -0.37 -0.05", "O#2": "0.24 0.03 0.03", "O#3": "-0.54 0.74 0.40", "O#4": "0.03 0.09 -0.05", "O#5": "-0.04 -0.03 -0.06"}, "changes_of_bonds_with_those_moves": {"P#1–O#2": 0.22, "P#1–O#3": 1.33, "P#1–O#4": -0.33}, "isotopes_in_r²SCAN": [{"change": "¹⁸O in place of ¹⁶O at O#3", "wavenumber_cm⁻¹": 1023, "shift_cm⁻¹": -35.4}], "by_method_cm⁻¹": {"r²SCAN": 1058, "HSE06": 1087, "PBEsol": 1023, "RPBE": 999}, "methods'_range_as_%_of_their_mean": 8.4}, {"r²SCAN_wavenumber_cm⁻¹": 678, "degeneracy": 1, "lies": "in the gap between the host's phonon bands, from 613 to 855 cm⁻¹", "motion": "It's mostly a motion of other atoms, with under a tenth of its kinetic energy on P#1.", "shares_of_its_kinetic_energy": {"O#4": 0.61, "O#5": 0.1, "P#1": 0.09, "Ge#7": 0.07, "O#2": 0.06, "O#3": 0.02}, "moves_for_a_longest_of_1": {"P#1": "0.22 -0.04 -0.14", "O#2": "0.25 0.20 0.03", "O#3": "-0.05 -0.17 -0.06", "O#4": "-0.95 0.31 -0.10", "O#5": "-0.41 0.04 0.05", "Ge#7": "0.14 -0.08 0.02"}, "isotopes_in_r²SCAN": [{"change": "¹⁸O in place of ¹⁶O at O#4", "wavenumber_cm⁻¹": 662, "shift_cm⁻¹": -16.0}], "by_method_cm⁻¹": {"r²SCAN": 678, "HSE06": 690, "PBEsol": 648, "RPBE": 638}, "methods'_range_as_%_of_their_mean": 7.8}, {"r²SCAN_wavenumber_cm⁻¹": 658, "degeneracy": 1, "lies": "in the gap between the host's phonon bands, from 613 to 855 cm⁻¹", "shares_of_its_kinetic_energy": {"P#1": 0.27, "O#3": 0.27, "O#5": 0.16, "O#4": 0.12, "Ge#6": 0.07, "O#2": 0.04, "Ge#7": 0.03}, "moves_for_a_longest_of_1": {"P#1": "0.19 -0.70 -0.11", "O#2": "0.04 0.36 0.05", "O#3": "0.30 0.05 -0.95", "O#4": "0.38 -0.36 0.45", "O#5": "-0.56 0.54 -0.01", "Ge#6": "-0.12 0.08 0.19", "Ge#7": "-0.10 0.09 -0.08"}, "changes_of_bonds_with_those_moves": {"P#1–O#3": 0.42, "P#1–O#5": -0.2}, "direction_of_P#1's_move": "81° from the c axis"}, {"r²SCAN_wavenumber_cm⁻¹": 398, "degeneracy": 1, "lies": "in the gap between the host's phonon bands, from 330 to 444 cm⁻¹", "motion": "It's mostly a motion of other atoms, with under a tenth of its kinetic energy on P#1.", "shares_of_its_kinetic_energy": {"O#2": 0.17, "O#5": 0.15, "O#3": 0.13, "P#1": 0.08, "Ge#6": 0.08, "O#4": 0.06, "Ge#7": 0.03}, "moves_for_a_longest_of_1": {"P#1": "0.18 0.13 -0.45", "O#2": "0.24 -0.76 0.61", "O#3": "-0.36 0.13 -0.81", "O#4": "0.11 0.55 0.23", "O#5": "0.58 -0.43 -0.63", "Ge#6": "-0.13 0.10 0.28", "Ge#7": "0.08 -0.15 -0.07"}, "changes_of_bonds_with_those_moves": {"P#1–O#2": 0.1, "P#1–O#3": 0.22, "P#1–O#4": 0.11, "P#1–O#5": 0.2}}, {"r²SCAN_wavenumber_cm⁻¹": 386, "degeneracy": 1, "lies": "in the gap between the host's phonon bands, from 330 to 444 cm⁻¹", "motion": "It's mostly a motion of other atoms, with under a tenth of its kinetic energy on P#1.", "shares_of_its_kinetic_energy": {"O#3": 0.36, "O#4": 0.2, "O#5": 0.18, "P#1": 0.05, "O#2": 0.03, "Ge#6": 0.03}, "moves_for_a_longest_of_1": {"P#1": "-0.21 0.13 -0.10", "O#2": "-0.24 0.19 0.00", "O#3": "0.55 0.78 -0.29", "O#4": "-0.13 -0.37 -0.63", "O#5": "-0.24 -0.64 0.15", "Ge#6": "-0.05 -0.07 0.10", "Ge#7": "0.07 -0.05 0.04"}, "changes_of_bonds_with_those_moves": {"P#1–O#3": 0.11}}, {"r²SCAN_wavenumber_cm⁻¹": 356, "degeneracy": 1, "lies": "in the gap between the host's phonon bands, from 330 to 444 cm⁻¹", "shares_of_its_kinetic_energy": {"O#5": 0.27, "O#2": 0.14, "P#1": 0.13, "Ge#7": 0.08, "O#3": 0.07, "O#4": 0.06, "Ge#6": 0.04}, "moves_for_a_longest_of_1": {"P#1": "0.48 -0.09 -0.12", "O#2": "0.36 0.36 0.51", "O#3": "0.20 -0.38 0.30", "O#4": "0.28 -0.18 -0.31", "O#5": "-0.04 -0.97 0.24", "Ge#6": "-0.07 0.16 0.05", "Ge#7": "-0.17 0.19 -0.06"}}], "light_atoms_in_r²SCAN": [{"atom": "P#1", "neighbours_Å": {"O#2": 1.478, "O#3": 1.554, "O#4": 1.584, "O#5": 1.586}, "principal_axes": [{"axis": "-0.97 0.04 -0.24", "force_constant_eV/Å²": 81.5, "own_wavenumber_cm⁻¹": 846, "quartiles_cm⁻¹": [340, 600, 1220]}, {"axis": "0.03 1.00 0.06", "force_constant_eV/Å²": 54.5, "own_wavenumber_cm⁻¹": 692, "quartiles_cm⁻¹": [210, 660, 910]}, {"axis": "0.24 0.05 -0.97", "force_constant_eV/Å²": 46.4, "own_wavenumber_cm⁻¹": 638, "quartiles_cm⁻¹": [270, 600, 880]}]}], "bonds_by_method_Å": {"P#1–O#2": {"r²SCAN": 1.478, "HSE06": 1.474, "PBEsol": 1.492, "RPBE": 1.498}}, "host_crystal": {"primitive_cell_Å": ["4.9873 0.0000 0.0000", "-2.4936 4.3191 0.0000", "0.0000 0.0000 5.6746"], "supercell_matrices": {"72 sites": [[-1, -2, -1], [1, 2, -1], [2, 0, 1]]}}, "run_times": ["r²SCAN relaxation, force constants and local modes, in VASP, in the small cell (71 atoms): 10,488 s on 16 vCPUs (AMD EPYC).", "HSE06 relaxation and displacements, in VASP, in the small cell (71 atoms): 6,849 s on 32 vCPUs (AMD EPYC).", "PBEsol relaxation and displacements, in VASP, in the small cell (71 atoms): 856 s on 16 vCPUs (AMD EPYC).", "RPBE relaxation and displacements, in VASP, in the small cell (71 atoms): 1,156 s on 16 vCPUs (AMD EPYC).", "r²SCAN single point at another spin, in VASP, in the small cell (71 atoms): 187 s on 16 vCPUs (AMD EPYC)."]}